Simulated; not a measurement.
{"series": "Pairs of S on a site of C with a defect on a site of Si in 4H-SiC, at the charge +2", "what_changes": "the partner", "about": "These values are gathered from the members' own records, and the series may have further members that aren't given here. A pair of members is compared in the methods that have both. The methods disagree on it if two put it in opposite orders, each by more than any stated margin, and it's otherwise too close to tell if one is within that margin. Signs are counted likewise. A percentage is null where the mean size is within the margin. Agreement between methods doesn't show that they're right.", "quantities": [{"quantity": "the relaxation volume with the Fermi level tied to the conduction band's edge, in Å³", "methods_and_checks": ["Plane-wave PAW DFT, from supercells' stresses, with each method on its own lattice. Against measurements, and as a share of their mean size, HSE06 missed the volumes of 12 dopants in Si, Ge, GaAs and diamond by 20% on average, the pressure shifts of 16 levels in Si, Ge, GaAs and InP by 19%, and the traceless dipoles of 6 defects in Si and diamond by 26%, with every clear sign right. Most of those levels' shifts are largely the band's own. No other host was checked, and so no oxide or nitride."], "members": [{"member": "As on a site of Si", "note": "In the search this pair lay above its separated parts at every Fermi level, so it isn't bound, and would last only while they can't move.", "HSE06": 13.9, "DD-r²SCAN": 14.2, "r²SCAN": 14.5}, {"member": "P on a site of Si", "note": "In the search this pair lay above its separated parts at every Fermi level, so it isn't bound, and would last only while they can't move.", "HSE06": 9.5, "DD-r²SCAN": 9.8, "r²SCAN": 9.9}, {"member": "Ti on a site of Si", "HSE06": 13.9, "DD-r²SCAN": 14.3, "r²SCAN": 14.4}, {"member": "vanadium on a site of Si", "HSE06": 12.0, "DD-r²SCAN": 12.4, "r²SCAN": 12.5}], "agreement": {"margin": 0.7, "all methods": {"on_each_member's_sign": {"agree": 4, "disagree": 0}, "on_each_pair's_order": {"agree": 5, "disagree": 0, "too_close_to_tell": 1}}, "DD-r²SCAN against HSE06": {"on_each_member's_sign": {"agree": 4, "disagree": 0}, "on_each_pair's_order": {"agree": 5, "disagree": 0, "too_close_to_tell": 1}, "mean_difference": 0.35, "mean_absolute_difference_as_percent_of_the_mean_size": 2.8, "mean_absolute_difference_in_changes_between_members_as_percent_of_their_mean_size": 2.6}, "r²SCAN against HSE06": {"on_each_member's_sign": {"agree": 4, "disagree": 0}, "on_each_pair's_order": {"agree": 5, "disagree": 0, "too_close_to_tell": 1}, "mean_difference": 0.5, "mean_absolute_difference_as_percent_of_the_mean_size": 4.1, "mean_absolute_difference_in_changes_between_members_as_percent_of_their_mean_size": 4.0}}}]}